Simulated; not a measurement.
{"material": "Pa-3 RuSe₂(100) on Fm-3m MgO(100)", "family": "junctions of semiconductors and insulators", "design": {"substrate": "MgO", "film": "RuSe2", "fit": 1}, "method": "One abrupt interface between two stoichiometric slabs in vacuum, at 0 K, with the film strained to the substrate. Indices are on the axes of each space group's standard setting. Each crystal was relaxed beforehand in r²SCAN+rVV10 in VASP. The learned potential PET-MAD ranked its faces and endings, and with D3 chose the arrangement, and but for magnetic metals and some other magnets set the film's thinning and inner displacements and each slab's far face, which DFT holds as they are. r²SCAN+rVV10 in our DFT code (PAW, 480 eV, dipole correction) relaxed up to 6 Å on each side of the interface, and the same atoms of each slab alone, for up to three pairs of endings. The values are those of the pair with the highest work of separation less the cost of its two cuts, which is the potential's less what the bare slabs gain in DFT. Band edges are those of the unstrained bulk crystals in HSE06, plus any spin–orbit shift from r²SCAN in VASP, lined up by the atoms' potentials in each slab's middle, and followed to the interface along any field there.", "check_against_measurements": {"summary": "The valence offsets were compared with published measurements on 103 pairs, whatever face was measured, and the conduction offsets on 40, many of them derived from measured gaps. They were 0.91 and 0.93 eV off (root mean square). Half of the valence offsets were within 0.38 eV, but 19 missed by over 1 eV, and the worst by 3.9 eV. Sorted afterwards, those with a face that is said to be made neutral by a partly filled plane, or with a warning of a field, did no better than predicting no change, and those with a gap of over 6 eV were about 1.2 eV off. The work and the dipole are unchecked. About a fifth of the library was added after this comparison: most of its magnets, ordered alloys and semimetals, every crystal of over 24 atoms, and those with Pr, Nd or a noble gas.", "properties": {"valence offset": {"bar": "missed, with a mean error in a change of 0.92 eV, against a bar of 0.35 and 1.76 for predicting no change", "least_change_taken_as_resolved": "0.95 eV"}, "conduction offset": {"bar": "missed, with a mean error in a change of 0.70 eV, against a bar of 0.35 and 1.42 for predicting no change", "least_change_taken_as_resolved": "0.95 eV"}}}, "known_limit": "Our DFT code often warns that a k-mesh, which is shifted off Γ, lacks the crystal's symmetry. For 107 bulk crystals with that warning, the HSE06 gaps were within 0.1 eV of VASP's. Its effect on the slabs is untested.", "warnings": ["Nothing tests how far the two crystals would react in time, or whether this interface could be grown. Other faces, endings or oxygen contents can give very different values."], "substrate": {"formula": "MgO", "space_group": "Fm-3m", "lattice_lengths_A": [4.185, 4.185, 4.185], "face": "(100)", "cells_in_the_ending": 1, "outer_planes_before_relaxing": "MgO, MgO at 2.1 Å", "on_the_relaxed_bare_face": "each element's outermost atom lies at a depth of 0.0 Å for O and 0.0 Å for Mg", "hse06_gap_eV": 6.69, "r2scan_rvv10_gap_without_spin_orbit_coupling_eV": 5.78, "spin_orbit_coupling_included": false, "bare_ionisation_energy_eV": 6.3, "bare_electron_affinity_eV": -0.39}, "film": {"formula": "RuSe2", "space_group": "Pa-3", "lattice_lengths_A": [5.957, 5.957, 5.957], "face": "(100)", "cells_in_the_ending": 1, "outer_planes_before_relaxing": "Se₂, Ru₂ at 0.7 Å, Se₂ at 1.4 Å, Se₂ at 3.0 Å", "on_the_relaxed_bare_face": "each element's outermost atom lies at a depth of 0.0 Å for Se and 0.8 Å for Ru", "note": "The lattice lengths are the unstrained crystal's, and the bare levels the strained film's.", "hse06_gap_eV": 1.23, "r2scan_rvv10_gap_without_spin_orbit_coupling_eV": 0.47, "spin_orbit_coupling_included": true, "bare_ionisation_energy_eV": 5.93, "bare_electron_affinity_eV": 4.7}, "fit": "1 cell of RuSe₂(100) on 4 of MgO(100), with [001] along [011], in 35.0 Å² and 120 atoms; the film is strained by −0.7% and −0.7% in the plane and +0.4% along its normal", "values": {"valence_offset_eV": 0.73, "conduction_offset_eV": -4.74, "work_of_separation_J_per_m2": 0.45, "shortest_distance_across_A": 2.92, "interface_dipole_eV": 0.36, "alignment": "straddling (type I), with the lower conduction edge in RuSe₂ and the higher valence edge in RuSe₂"}, "standard_errors": {}, "definitions": {"valence_offset_eV": "The film's valence edge less the substrate's.", "conduction_offset_eV": "The film's conduction edge less the substrate's.", "work_of_separation_J_per_m2": "The energy to part the interface into two relaxed slabs, with the film still strained.", "shortest_distance_across_A": "The shortest distance between an atom of the substrate and one of the film.", "interface_dipole_eV": "How far joining raises the film's levels against the substrate's, from where a common vacuum level puts them."}, "search": ["the learned potential PET-MAD, with D3's dispersion, relaxed 32 placings, and has a work of separation of 0.84 J/m² for this one", "MgO ends, before relaxing and in one cell of its face, in MgO, MgO at 2.1 Å", "RuSe₂ ends, before relaxing and in one cell of its face, in Se₂, Ru₂ at 0.7 Å, Se₂ at 1.4 Å, Se₂ at 3.0 Å"], "other_endings": [], "bonding": "shortest distance across 2.92 Å (Se–Mg, the film's atom first); contacts within 1.17 times their covalent radii and 0.7 Å of both atoms' shortest: Se–Mg 5.7 per nm² at 2.92–2.93 Å", "structure": {"cell_A": [[5.918, 0.0, 0.0], [0.0, 5.918, 0.0], [0.0, 0.0, 56.0]], "symbols": "Mg O Mg O Mg O Mg O Mg O Mg O Mg O Mg O Mg O Mg O Mg O Mg O Mg O Mg O Mg O Mg O Mg O Mg O Mg O Mg O Mg O Mg O Mg O Mg O Mg O Mg O Mg O Mg O Mg O Mg O Mg O Mg O Mg O Mg O Mg O Mg O Se Se Ru Ru Se Se Se Se Ru Ru Se Se Se Se Ru Ru Se Se Se Se Ru Ru Se Se Se Se Ru Ru Se Se Se Se Ru Ru Se Se Se Se Ru Ru Se Se Se Se Ru Ru Se Se", "substrate_atoms": 72, "positions_from_the_learned_potential_A": [[5.92, 5.92, 7.07], [1.48, 1.48, 7.05], [1.48, 1.48, 9.16], [5.92, 5.92, 9.18], [2.96, 2.96, 11.25], [1.48, 1.48, 11.27], [1.48, 1.48, 13.35], [0.0, 2.96, 13.35], [0.0, 0.0, 15.44], [1.48, 1.48, 15.44], [1.48, 1.48, 17.54], [2.96, 0.0, 17.54], [0.0, 0.0, 19.65], [1.48, 1.48, 19.61], [1.48, 1.48, 21.75], [0.0, 0.01, 21.7], [0.0, 5.91, 23.89], [1.48, 1.48, 23.82], [5.92, 2.96, 7.07], [1.48, 4.44, 7.05], [1.48, 4.44, 9.16], [5.92, 2.96, 9.18], [2.96, 5.92, 11.25], [1.48, 4.44, 11.27], [1.48, 4.44, 13.35], [0.0, 5.92, 13.35], [0.0, 2.96, 15.44], [1.48, 4.44, 15.44], [1.48, 4.44, 17.54], [2.96, 2.96, 17.54], [0.0, 2.96, 19.65], [1.48, 4.44, 19.61], [1.48, 4.44, 21.74], [0.0, 2.95, 21.7], [0.0, 2.97, 23.82], [1.49, 4.44, 23.77], [2.96, 5.92, 7.07], [4.44, 1.48, 7.05], [4.44, 1.48, 9.16], [2.96, 5.92, 9.18], [5.92, 2.96, 11.25], [4.44, 1.48, 11.27], [4.44, 1.48, 13.35], [2.96, 2.96, 13.35], [2.96, 0.0, 15.44], [4.44, 1.48, 15.44], [4.44, 1.48, 17.54], [5.92, 0.0, 17.54], [2.96, 0.0, 19.65], [4.44, 1.48, 19.61], [4.44, 1.48, 21.75], [2.96, 0.01, 21.7], [2.96, 5.91, 23.81], [4.44, 1.48, 23.83], [2.96, 2.96, 7.07], [4.44, 4.44, 7.05], [4.44, 4.44, 9.16], [2.96, 2.96, 9.18], [5.92, 5.92, 11.25], [4.44, 4.44, 11.27], [4.44, 4.44, 13.35], [2.96, 5.92, 13.35], [2.96, 2.96, 15.44], [4.44, 4.44, 15.44], [4.44, 4.44, 17.54], [5.92, 2.96, 17.54], [2.96, 2.96, 19.65], [4.44, 4.44, 19.61], [4.44, 4.44, 21.74], [2.96, 2.95, 21.7], [2.96, 2.96, 23.89], [4.44, 4.44, 23.77], [0.35, 2.23, 48.95], [3.31, 0.71, 48.94], [5.48, 0.06, 48.11], [2.53, 2.89, 48.11], [4.82, 3.66, 47.59], [1.85, 5.2, 47.59], [1.9, 2.24, 45.96], [4.86, 0.7, 45.96], [2.63, 5.91, 45.26], [5.59, 2.95, 45.26], [3.35, 3.67, 44.54], [0.39, 5.19, 44.54], [0.37, 2.24, 42.99], [3.32, 0.7, 42.99], [5.58, 5.91, 42.27], [2.62, 2.95, 42.27], [4.87, 3.65, 41.55], [1.91, 5.2, 41.55], [1.91, 2.24, 40.0], [4.87, 0.7, 40.0], [2.61, 5.91, 39.28], [5.58, 2.95, 39.28], [3.32, 3.66, 38.56], [0.36, 5.21, 38.56], [0.37, 2.24, 37.01], [3.32, 0.7, 37.01], [5.58, 5.91, 36.29], [2.62, 2.95, 36.29], [4.87, 3.65, 35.57], [1.91, 5.2, 35.57], [1.91, 2.24, 34.02], [4.87, 0.7, 34.02], [2.61, 5.91, 33.3], [5.58, 2.95, 33.3], [3.32, 3.66, 32.58], [0.36, 5.21, 32.58], [0.38, 2.24, 31.04], [3.34, 0.71, 31.03], [5.58, 5.91, 30.3], [2.62, 2.95, 30.3], [4.85, 3.66, 29.6], [1.89, 5.2, 29.61], [1.85, 2.23, 27.99], [4.81, 0.71, 27.99], [2.53, 5.86, 27.45], [5.49, 3.0, 27.44], [3.31, 3.66, 26.62], [0.34, 5.21, 26.62]], "relaxed_positions_A": [[5.92, 5.92, 7.07], [1.48, 1.48, 7.05], [1.48, 1.48, 9.16], [5.92, 5.92, 9.18], [2.96, 2.96, 11.25], [1.48, 1.48, 11.27], [1.48, 1.48, 13.35], [0.0, 2.96, 13.35], [0.0, 0.0, 15.44], [1.48, 1.48, 15.44], [1.48, 1.48, 17.54], [2.96, 0.0, 17.54], [0.0, 0.0, 19.64], [1.48, 1.48, 19.64], [1.49, 1.48, 21.74], [0.01, 0.0, 21.74], [0.01, 5.92, 23.86], [1.49, 1.48, 23.88], [5.92, 2.96, 7.07], [1.48, 4.44, 7.05], [1.48, 4.44, 9.16], [5.92, 2.96, 9.18], [2.96, 5.92, 11.25], [1.48, 4.44, 11.27], [1.48, 4.44, 13.35], [0.0, 5.92, 13.35], [0.0, 2.96, 15.44], [1.48, 4.44, 15.44], [1.48, 4.44, 17.54], [2.96, 2.96, 17.54], [0.0, 2.96, 19.63], [1.48, 4.44, 19.64], [1.48, 4.44, 21.74], [0.01, 2.95, 21.73], [0.01, 2.96, 23.8], [1.49, 4.43, 23.84], [2.96, 5.92, 7.07], [4.44, 1.48, 7.05], [4.44, 1.48, 9.16], [2.96, 5.92, 9.18], [5.92, 2.96, 11.25], [4.44, 1.48, 11.27], [4.44, 1.48, 13.35], [2.96, 2.96, 13.35], [2.96, 0.0, 15.44], [4.44, 1.48, 15.44], [4.44, 1.48, 17.54], [5.92, 0.0, 17.54], [2.96, 0.0, 19.63], [4.44, 1.48, 19.64], [4.44, 1.48, 21.74], [2.96, 0.0, 21.73], [2.97, 5.92, 23.79], [4.45, 1.48, 23.88], [2.96, 2.96, 7.07], [4.44, 4.44, 7.05], [4.44, 4.44, 9.16], [2.96, 2.96, 9.18], [5.92, 5.92, 11.25], [4.44, 4.44, 11.27], [4.44, 4.44, 13.35], [2.96, 5.92, 13.35], [2.96, 2.96, 15.44], [4.44, 4.44, 15.44], [4.44, 4.44, 17.54], [5.92, 2.96, 17.54], [2.96, 2.96, 19.64], [4.44, 4.44, 19.64], [4.44, 4.44, 21.74], [2.96, 2.95, 21.74], [2.97, 2.96, 23.86], [4.45, 4.44, 23.84], [0.32, 2.23, 48.98], [3.28, 0.71, 48.98], [5.46, 0.06, 48.14], [2.5, 2.88, 48.14], [4.79, 3.66, 47.62], [1.83, 5.2, 47.63], [1.87, 2.24, 46.0], [4.83, 0.7, 46.0], [2.6, 5.91, 45.3], [5.56, 2.95, 45.3], [3.32, 3.67, 44.57], [0.36, 5.19, 44.57], [0.34, 2.24, 43.02], [3.3, 0.7, 43.02], [5.55, 5.91, 42.3], [2.6, 2.95, 42.3], [4.84, 3.65, 41.59], [1.88, 5.2, 41.58], [1.88, 2.24, 40.04], [4.84, 0.69, 40.03], [2.59, 5.91, 39.32], [5.55, 2.95, 39.31], [3.3, 3.66, 38.6], [0.34, 5.21, 38.59], [0.34, 2.24, 37.05], [3.3, 0.7, 37.05], [5.55, 5.91, 36.32], [2.6, 2.95, 36.32], [4.84, 3.65, 35.61], [1.88, 5.2, 35.61], [1.88, 2.24, 34.06], [4.84, 0.69, 34.06], [2.59, 5.91, 33.34], [5.55, 2.95, 33.34], [3.3, 3.66, 32.62], [0.34, 5.21, 32.61], [0.33, 2.24, 31.08], [3.29, 0.7, 31.08], [5.54, 5.91, 30.35], [2.58, 2.95, 30.35], [4.82, 3.67, 29.63], [1.86, 5.19, 29.63], [1.82, 2.24, 28.07], [4.78, 0.7, 28.07], [2.5, 5.87, 27.48], [5.46, 2.99, 27.48], [3.28, 3.66, 26.68], [0.32, 5.2, 26.68]], "largest_force_eV_per_A": 0.067}, "run_times": ["structure search with the learned potential PET-MAD and D3 (120 atoms): 181 s on 16 vCPUs (AMD EPYC).", "r²SCAN+rVV10 potentials and edges of a bulk crystal in our DFT code, 2 runs (2 to 12 atoms): 6 s each on 16 vCPUs (AMD EPYC, Intel Xeon).", "HSE06 band edges of a bulk crystal in our DFT code, 2 runs (2 to 12 atoms): 4 to 13 s each on 16 vCPUs (AMD EPYC).", "r²SCAN+rVV10 relaxation of a slab in our DFT code, 3 runs (48 to 120 atoms): 53 to 977 s each on 16 vCPUs (AMD EPYC, Intel Xeon).", "r²SCAN+rVV10 single point of a slab in our DFT code, 3 runs (48 to 120 atoms): 23 to 195 s each on 16 vCPUs (AMD EPYC, Intel Xeon)."]}